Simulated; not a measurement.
{"material": "P-4m2 AlInP₂(112) [zincblende (110)] on R3m MoS₂(0001)", "family": "junctions of semiconductors and insulators", "design": {"substrate": "MoS2 R3m", "film": "AlInP2", "fit": 1}, "method": "One abrupt interface between two stoichiometric slabs in vacuum, at 0 K, with the film strained to the substrate. Indices are on the axes of each space group's standard setting. Each crystal was relaxed beforehand in r²SCAN+rVV10 in VASP. The learned potential PET-MAD ranked its faces and endings, and with D3 chose the arrangement, and but for magnetic metals and some other magnets set the film's thinning and inner displacements and each slab's far face, which DFT holds as they are. r²SCAN+rVV10 in our DFT code (PAW, 480 eV, dipole correction) relaxed up to 6 Å on each side of the interface, and the same atoms of each slab alone, for up to three pairs of endings. The values are those of the pair with the highest work of separation less the cost of its two cuts, which is the potential's less what the bare slabs gain in DFT. Band edges are those of the unstrained bulk crystals in HSE06, plus any spin–orbit shift from r²SCAN in VASP, lined up by the atoms' potentials in each slab's middle, and followed to the interface along any field there.", "check_against_measurements": {"summary": "The valence offsets were compared with published measurements on 103 pairs, whatever face was measured, and the conduction offsets on 40, many of them derived from measured gaps. They were 0.91 and 0.93 eV off (root mean square). Half of the valence offsets were within 0.38 eV, but 19 missed by over 1 eV, and the worst by 3.9 eV. Sorted afterwards, those with a face that is said to be made neutral by a partly filled plane, or with a warning of a field, did no better than predicting no change, and those with a gap of over 6 eV were about 1.2 eV off. The work and the dipole are unchecked. About a fifth of the library was added after this comparison: most of its magnets, ordered alloys and semimetals, every crystal of over 24 atoms, and those with Pr, Nd or a noble gas.", "properties": {"valence offset": {"bar": "missed, with a mean error in a change of 0.92 eV, against a bar of 0.35 and 1.76 for predicting no change", "least_change_taken_as_resolved": "0.95 eV"}, "conduction offset": {"bar": "missed, with a mean error in a change of 0.70 eV, against a bar of 0.35 and 1.42 for predicting no change", "least_change_taken_as_resolved": "0.95 eV"}}}, "known_limit": "Our DFT code often warns that a k-mesh, which is shifted off Γ, lacks the crystal's symmetry. For 107 bulk crystals with that warning, the HSE06 gaps were within 0.1 eV of VASP's. Its effect on the slabs is untested.", "warnings": ["AlInP₂ is a small ordered cell, which stands for a crystal whose mixed atoms are usually disordered. Its gap and band edges may differ from a random one's by a few tenths of an eV.", "Nothing tests how far the two crystals would react in time, or whether this interface could be grown. Other faces, endings or oxygen contents can give very different values."], "substrate": {"formula": "MoS2", "space_group": "R3m", "lattice_lengths_A": [3.178, 3.178, 18.608], "face": "(0001)", "cells_in_the_ending": 1, "outer_planes_before_relaxing": "S, Mo at 1.6 Å", "on_the_relaxed_bare_face": "each element's outermost atom lies at a depth of 0.0 Å for S and 1.6 Å for Mo", "hse06_gap_eV": 1.41, "r2scan_rvv10_gap_without_spin_orbit_coupling_eV": 1.02, "spin_orbit_coupling_included": true, "bare_ionisation_energy_eV": 5.74, "bare_electron_affinity_eV": 4.33}, "film": {"formula": "AlInP2", "space_group": "P-4m2", "lattice_lengths_A": [4.0, 4.0, 5.688], "face": "(112)", "cells_in_the_ending": 1, "outer_planes_before_relaxing": "AlInP₂, AlInP₂ at 2.1 Å", "on_the_relaxed_bare_face": "each element's outermost atom lies at a depth of 0.0 Å for P, 0.7 Å for In and 0.8 Å for Al", "note": "The lattice lengths are the unstrained crystal's, and the bare levels the strained film's.", "hse06_gap_eV": 2.19, "r2scan_rvv10_gap_without_spin_orbit_coupling_eV": 1.84, "spin_orbit_coupling_included": true, "bare_ionisation_energy_eV": 5.76, "bare_electron_affinity_eV": 3.57}, "fit": "2 cells of AlInP₂(112) on 10 of MoS₂(0001), with [1-10] along [10-10], in 87.4 Å² and 192 atoms; the film is strained by −1.0% and −2.7% in the plane and +1.6% along its normal", "values": {"valence_offset_eV": -0.07, "conduction_offset_eV": 0.71, "work_of_separation_J_per_m2": 0.27, "shortest_distance_across_A": 3.26, "interface_dipole_eV": -0.05, "alignment": "between types I and II, as the two valence edges are nearly level"}, "standard_errors": {}, "definitions": {"valence_offset_eV": "The film's valence edge less the substrate's.", "conduction_offset_eV": "The film's conduction edge less the substrate's.", "work_of_separation_J_per_m2": "The energy to part the interface into two relaxed slabs, with the film still strained.", "shortest_distance_across_A": "The shortest distance between an atom of the substrate and one of the film.", "interface_dipole_eV": "How far joining raises the film's levels against the substrate's, from where a common vacuum level puts them."}, "search": ["the learned potential PET-MAD, with D3's dispersion, relaxed 32 placings, and has a work of separation of 0.28 J/m² for this one", "MoS₂ ends, before relaxing and in one cell of its face, in S, Mo at 1.6 Å", "AlInP₂ ends, before relaxing and in one cell of its face, in AlInP₂, AlInP₂ at 2.1 Å", "AlInP₂'s indices are on its ordered cell's axes, and its (112) is the (110) face of its parent zincblende"], "other_endings": [], "bonding": "shortest distance across 3.26 Å (P–S, the film's atom first); contacts within 1.17 times their covalent radii and 0.7 Å of both atoms' shortest: none", "structure": {"cell_A": [[0.0, 5.504, 0.0], [-15.888, 0.0, 0.0], [0.0, 0.0, 56.0]], "symbols": "S Mo S S Mo S S Mo S S Mo S S Mo S S Mo S S Mo S S Mo S S Mo S S Mo S S Mo S S Mo S S Mo S S Mo S S Mo S S Mo S S Mo S S Mo S S Mo S S Mo S S Mo S S Mo S S Mo S S Mo S S Mo S S Mo S S Mo S S Mo S S Mo S S Mo S S Mo S S Mo S S Mo S S Mo S S Mo S S Mo S S Mo S S Mo S S Mo S S Mo S P In Al P P In Al P P In Al P P In Al P P In Al P P In Al P P In Al P P In Al P P In Al P P In Al P P In Al P P In Al P P In Al P P In Al P P In Al P P In Al P P In Al P P In Al P", "substrate_atoms": 120, "positions_from_the_learned_potential_A": [[-11.12, 0.93, 7.29], [-11.12, 2.76, 8.84], [-11.12, 0.93, 10.4], [-12.71, 0.0, 13.43], [-12.71, 1.83, 14.99], [-12.71, 0.0, 16.54], [-12.71, 1.83, 19.64], [-11.12, 0.92, 21.19], [-12.71, 1.83, 22.75], [-11.12, 0.9, 25.78], [-11.12, 2.74, 27.33], [-11.12, 0.91, 28.88], [-12.71, 3.68, 7.29], [-12.71, 0.01, 8.84], [-12.71, 3.68, 10.4], [-14.3, 2.75, 13.43], [-14.3, 4.59, 14.99], [-14.3, 2.75, 16.54], [-14.3, 4.59, 19.64], [-12.71, 3.67, 21.19], [-14.3, 4.59, 22.75], [-12.71, 3.65, 25.77], [-12.71, 5.48, 27.33], [-12.72, 3.64, 28.88], [-7.95, 0.93, 7.29], [-7.95, 2.76, 8.84], [-7.95, 0.93, 10.4], [-9.53, 0.0, 13.43], [-9.53, 1.83, 14.99], [-9.53, 0.0, 16.54], [-9.53, 1.83, 19.64], [-7.94, 0.92, 21.19], [-9.53, 1.83, 22.75], [-7.95, 0.91, 25.77], [-7.95, 2.75, 27.32], [-7.95, 0.92, 28.87], [-9.53, 3.68, 7.29], [-9.54, 0.01, 8.84], [-9.53, 3.68, 10.4], [-11.12, 2.75, 13.43], [-11.12, 4.59, 14.99], [-11.12, 2.75, 16.54], [-11.12, 4.59, 19.64], [-9.53, 3.67, 21.19], [-11.12, 4.59, 22.75], [-9.53, 3.66, 25.77], [-9.53, 5.49, 27.33], [-9.54, 3.66, 28.89], [-4.77, 0.93, 7.29], [-4.77, 2.76, 8.84], [-4.77, 0.93, 10.4], [-6.36, 0.0, 13.43], [-6.36, 1.83, 14.99], [-6.36, 0.0, 16.54], [-6.36, 1.83, 19.64], [-4.77, 0.92, 21.19], [-6.36, 1.83, 22.75], [-4.77, 0.9, 25.78], [-4.77, 2.73, 27.32], [-4.78, 0.91, 28.88], [-6.36, 3.68, 7.29], [-6.36, 0.01, 8.84], [-6.36, 3.68, 10.4], [-7.94, 2.75, 13.43], [-7.94, 4.59, 14.99], [-7.94, 2.75, 16.54], [-7.94, 4.59, 19.64], [-6.36, 3.67, 21.19], [-7.94, 4.59, 22.75], [-6.36, 3.66, 25.77], [-6.36, 5.49, 27.33], [-6.35, 3.65, 28.88], [-1.59, 0.93, 7.29], [-1.59, 2.76, 8.84], [-1.59, 0.93, 10.4], [-3.18, 0.0, 13.43], [-3.18, 1.83, 14.99], [-3.18, 0.0, 16.54], [-3.18, 1.83, 19.64], [-1.59, 0.92, 21.19], [-3.18, 1.83, 22.75], [-1.59, 0.89, 25.77], [-1.59, 2.72, 27.31], [-1.59, 0.9, 28.89], [-3.18, 3.68, 7.29], [-3.18, 0.01, 8.84], [-3.18, 3.68, 10.4], [-4.77, 2.75, 13.43], [-4.77, 4.59, 14.99], [-4.77, 2.75, 16.54], [-4.77, 4.59, 19.64], [-3.18, 3.67, 21.19], [-4.77, 4.59, 22.75], [-3.18, 3.65, 25.77], [-3.18, 5.48, 27.34], [-3.17, 3.64, 28.87], [-14.3, 0.93, 7.29], [-14.3, 2.76, 8.84], [-14.3, 0.93, 10.4], [-0.0, 0.0, 13.43], [-0.0, 1.83, 14.99], [-15.89, 0.0, 16.54], [-0.0, 1.83, 19.64], [-14.3, 0.92, 21.19], [-15.89, 1.83, 22.75], [-14.3, 0.89, 25.77], [-14.3, 2.73, 27.31], [-14.29, 0.9, 28.88], [-0.0, 3.68, 7.29], [-0.0, 0.01, 8.84], [-0.0, 3.68, 10.4], [-1.59, 2.75, 13.43], [-1.59, 4.59, 14.99], [-1.59, 2.75, 16.54], [-1.59, 4.59, 19.64], [-0.0, 3.67, 21.19], [-1.59, 4.59, 22.75], [-0.0, 3.65, 25.76], [-0.0, 5.48, 27.33], [-0.01, 3.63, 28.86], [-4.0, 5.1, 48.71], [-1.89, 0.7, 48.0], [-5.92, 0.64, 47.96], [-7.78, 4.9, 48.53], [-5.98, 2.41, 46.44], [-3.91, 3.84, 46.48], [-7.87, 3.81, 46.43], [-9.78, 2.44, 46.23], [-7.95, 5.17, 44.44], [-5.87, 1.06, 44.3], [-1.91, 1.05, 44.3], [-3.8, 5.14, 44.27], [-1.99, 2.43, 42.39], [-7.85, 3.83, 42.3], [-3.89, 3.82, 42.29], [-5.78, 2.42, 42.2], [-3.97, 5.19, 40.35], [-1.89, 1.08, 40.26], [-5.87, 1.07, 40.25], [-7.76, 5.17, 40.16], [-5.94, 2.43, 38.31], [-3.86, 3.83, 38.22], [-7.84, 3.82, 38.22], [-9.73, 2.42, 38.13], [-7.92, 5.15, 36.26], [-5.85, 1.07, 36.21], [-1.87, 1.06, 36.19], [-3.77, 5.17, 36.08], [-1.95, 2.43, 34.24], [-7.82, 3.86, 34.05], [-3.85, 3.82, 34.1], [-5.75, 2.43, 34.08], [-3.97, 4.91, 32.01], [-9.84, 0.74, 32.43], [-5.81, 0.68, 32.54], [-7.72, 5.1, 31.83], [-11.95, 5.1, 48.71], [-9.83, 0.7, 48.0], [-13.87, 0.64, 47.96], [-15.73, 4.9, 48.53], [-13.92, 2.41, 46.44], [-11.86, 3.84, 46.48], [-15.81, 3.81, 46.43], [-1.83, 2.44, 46.23], [-0.01, 5.17, 44.44], [-13.81, 1.06, 44.3], [-9.86, 1.05, 44.3], [-11.75, 5.14, 44.27], [-9.94, 2.43, 42.39], [-15.8, 3.83, 42.3], [-11.83, 3.82, 42.29], [-13.73, 2.42, 42.2], [-11.91, 5.19, 40.35], [-9.83, 1.08, 40.26], [-13.81, 1.07, 40.25], [-15.7, 5.17, 40.16], [-13.88, 2.43, 38.31], [-11.8, 3.83, 38.22], [-15.78, 3.82, 38.22], [-1.79, 2.42, 38.13], [-15.87, 5.15, 36.26], [-13.8, 1.07, 36.21], [-9.81, 1.06, 36.19], [-11.71, 5.17, 36.08], [-9.89, 2.44, 34.26], [-15.77, 3.85, 34.06], [-11.79, 3.83, 34.1], [-13.69, 2.44, 34.09], [-11.89, 4.92, 32.02], [-1.9, 0.73, 32.4], [-13.74, 0.69, 32.55], [-15.64, 5.12, 31.86]], "relaxed_positions_A": [[-11.12, 0.93, 7.29], [-11.12, 2.76, 8.84], [-11.12, 0.93, 10.4], [-12.71, 0.0, 13.43], [-12.71, 1.83, 14.99], [-12.71, 0.0, 16.54], [-12.71, 1.83, 19.64], [-11.12, 0.92, 21.19], [-12.71, 1.83, 22.75], [-11.12, 0.91, 25.78], [-11.12, 2.75, 27.33], [-11.12, 0.92, 28.89], [-12.71, 3.68, 7.29], [-12.71, 0.01, 8.84], [-12.71, 3.68, 10.4], [-14.3, 2.75, 13.43], [-14.3, 4.59, 14.99], [-14.3, 2.75, 16.54], [-14.3, 4.59, 19.64], [-12.71, 3.67, 21.19], [-14.3, 4.59, 22.75], [-12.71, 3.66, 25.77], [-12.71, 5.49, 27.34], [-12.72, 3.65, 28.88], [-7.95, 0.93, 7.29], [-7.95, 2.76, 8.84], [-7.95, 0.93, 10.4], [-9.53, 0.0, 13.43], [-9.53, 1.83, 14.99], [-9.53, 0.0, 16.54], [-9.53, 1.83, 19.64], [-7.94, 0.92, 21.19], [-9.53, 1.83, 22.75], [-7.94, 0.91, 25.78], [-7.94, 2.75, 27.32], [-7.94, 0.93, 28.87], [-9.53, 3.68, 7.29], [-9.54, 0.01, 8.84], [-9.53, 3.68, 10.4], [-11.12, 2.75, 13.43], [-11.12, 4.59, 14.99], [-11.12, 2.75, 16.54], [-11.12, 4.59, 19.64], [-9.53, 3.67, 21.19], [-11.12, 4.59, 22.75], [-9.54, 3.67, 25.78], [-9.53, 5.5, 27.33], [-9.53, 3.66, 28.89], [-4.77, 0.93, 7.29], [-4.77, 2.76, 8.84], [-4.77, 0.93, 10.4], [-6.36, 0.0, 13.43], [-6.36, 1.83, 14.99], [-6.36, 0.0, 16.54], [-6.36, 1.83, 19.64], [-4.77, 0.92, 21.19], [-6.36, 1.83, 22.75], [-4.77, 0.9, 25.78], [-4.77, 2.75, 27.32], [-4.77, 0.92, 28.89], [-6.36, 3.68, 7.29], [-6.36, 0.01, 8.84], [-6.36, 3.68, 10.4], [-7.94, 2.75, 13.43], [-7.94, 4.59, 14.99], [-7.94, 2.75, 16.54], [-7.94, 4.59, 19.64], [-6.36, 3.67, 21.19], [-7.94, 4.59, 22.75], [-6.35, 3.67, 25.77], [-6.36, 5.5, 27.33], [-6.35, 3.66, 28.89], [-1.59, 0.93, 7.29], [-1.59, 2.76, 8.84], [-1.59, 0.93, 10.4], [-3.18, 0.0, 13.43], [-3.18, 1.83, 14.99], [-3.18, 0.0, 16.54], [-3.18, 1.83, 19.64], [-1.59, 0.92, 21.19], [-3.18, 1.83, 22.75], [-1.59, 0.89, 25.79], [-1.59, 2.74, 27.32], [-1.6, 0.91, 28.89], [-3.18, 3.68, 7.29], [-3.18, 0.01, 8.84], [-3.18, 3.68, 10.4], [-4.77, 2.75, 13.43], [-4.77, 4.59, 14.99], [-4.77, 2.75, 16.54], [-4.77, 4.59, 19.64], [-3.18, 3.67, 21.19], [-4.77, 4.59, 22.75], [-3.18, 3.66, 25.77], [-3.18, 5.49, 27.34], [-3.17, 3.65, 28.88], [-14.3, 0.93, 7.29], [-14.3, 2.76, 8.84], [-14.3, 0.93, 10.4], [0.0, 0.0, 13.43], [0.0, 1.83, 14.99], [-15.89, 0.0, 16.54], [0.0, 1.83, 19.64], [-14.3, 0.92, 21.19], [-15.89, 1.83, 22.75], [-14.3, 0.89, 25.78], [-14.3, 2.74, 27.32], [-14.29, 0.91, 28.89], [-0.0, 3.68, 7.29], [-0.0, 0.01, 8.84], [-0.0, 3.68, 10.4], [-1.59, 2.75, 13.43], [-1.59, 4.59, 14.99], [-1.59, 2.75, 16.54], [-1.59, 4.59, 19.64], [0.0, 3.67, 21.19], [-1.59, 4.59, 22.75], [-0.0, 3.66, 25.77], [0.0, 5.48, 27.34], [-0.0, 3.64, 28.88], [-4.0, 5.1, 48.74], [-1.88, 0.7, 48.04], [-5.92, 0.64, 48.0], [-7.78, 4.9, 48.56], [-5.97, 2.4, 46.47], [-3.91, 3.84, 46.51], [-7.86, 3.81, 46.46], [-9.77, 2.44, 46.27], [-7.94, 5.16, 44.48], [-5.86, 1.06, 44.33], [-1.91, 1.05, 44.34], [-3.79, 5.13, 44.3], [-1.98, 2.43, 42.42], [-7.85, 3.83, 42.33], [-3.88, 3.82, 42.33], [-5.77, 2.42, 42.24], [-3.96, 5.18, 40.38], [-1.88, 1.08, 40.29], [-5.86, 1.07, 40.29], [-7.75, 5.17, 40.2], [-5.93, 2.43, 38.35], [-3.85, 3.83, 38.26], [-7.83, 3.82, 38.25], [-9.72, 2.42, 38.16], [-7.92, 5.14, 36.28], [-5.85, 1.07, 36.24], [-1.86, 1.05, 36.23], [-3.77, 5.16, 36.11], [-1.95, 2.42, 34.28], [-7.82, 3.86, 34.07], [-3.84, 3.82, 34.13], [-5.75, 2.43, 34.1], [-3.97, 4.89, 32.03], [-9.84, 0.73, 32.46], [-5.8, 0.67, 32.57], [-7.72, 5.11, 31.84], [-11.94, 5.1, 48.74], [-9.83, 0.7, 48.04], [-13.86, 0.64, 48.0], [-15.72, 4.9, 48.56], [-13.91, 2.4, 46.47], [-11.85, 3.84, 46.51], [-15.8, 3.81, 46.46], [-1.82, 2.44, 46.27], [0.0, 5.16, 44.48], [-13.8, 1.06, 44.33], [-9.85, 1.05, 44.34], [-11.74, 5.13, 44.3], [-9.93, 2.43, 42.42], [-15.79, 3.83, 42.33], [-11.83, 3.82, 42.33], [-13.72, 2.42, 42.24], [-11.9, 5.18, 40.38], [-9.82, 1.08, 40.29], [-13.8, 1.07, 40.29], [-15.69, 5.17, 40.2], [-13.88, 2.43, 38.35], [-11.8, 3.83, 38.26], [-15.78, 3.82, 38.25], [-1.78, 2.42, 38.16], [-15.86, 5.14, 36.28], [-13.8, 1.06, 36.24], [-9.8, 1.06, 36.23], [-11.71, 5.17, 36.11], [-9.89, 2.44, 34.29], [-15.77, 3.85, 34.08], [-11.79, 3.83, 34.14], [-13.69, 2.43, 34.11], [-11.89, 4.9, 32.03], [-1.91, 0.72, 32.43], [-13.73, 0.68, 32.59], [-15.64, 5.12, 31.87]], "largest_force_eV_per_A": 0.055}, "run_times": ["structure search with the learned potential PET-MAD and D3 (192 atoms): 224 s on 16 vCPUs (AMD EPYC).", "r²SCAN+rVV10 potentials and edges of a bulk crystal in our DFT code, 2 runs (3 to 4 atoms): 5 to 9 s each on 16 vCPUs (AMD EPYC).", "HSE06 band edges of a bulk crystal in our DFT code, 2 runs (3 to 4 atoms): 7 to 17 s each on 16 vCPUs (AMD EPYC).", "r²SCAN+rVV10 relaxation of a slab in our DFT code, 3 runs (72 to 192 atoms): 59 to 750 s each on 16 vCPUs (AMD EPYC, Intel Xeon).", "r²SCAN+rVV10 single point of a slab in our DFT code, 3 runs (72 to 192 atoms): 38 to 204 s each on 16 vCPUs (Intel Xeon)."]}